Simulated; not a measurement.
{"formula": "NaGaPo2", "space_group": "I4/mcm", "property": "plasma frequency and Fermi velocity", "method": {"name": "r²SCAN+rVV10", "program": "The DFT code and BoltzTraP2 26.3.1", "known_error": "In our tests on 28 metals, its plasma frequencies missed the measured ones by 13% in the median and were mostly too high, most of all in the magnets Fe and FeSn, at 1.7 and 2.6 times the measured."}, "notes": ["The remaining notes are on the crystal's structure and ground state.", "Rough estimates, from structures that learned potentials relaxed, put some other structures of this formula higher, and DFT didn't calculate them.", "Nearly all the compounds of Po from which the hull is built are copies of like elements' compounds, so a missing competing phase is likelier than usual."], "caution": "Some of these results are doubtful; see the notes after them.", "values": {"plasma_frequency_eV": null, "rms_fermi_velocity_1e5_m_per_s": null, "resistivity_times_mean_free_path_1e-16_ohm_m2": null}, "structure": {"cell": {"a": 8.357, "c": 6.978}, "sites": [["Na", "4a", 0, 0, 0.25], ["Ga", "4b", 0, 0.5, 0.25], ["Po", "8h", 0.1798, 0.6798, 0]], "relaxed_in": "r²SCAN+rVV10", "starting_structure": "a guess, made by putting other elements into another crystal's structure, with its cell estimated from like compounds, by learned potentials and a fit to DFT's volumes"}, "ground_state": {"method": "r²SCAN+rVV10", "program": "dft", "energy_above_hull_meV_per_atom": 0, "magnetic_order": "none"}, "notes_on_the_results": {"notes": ["BoltzTraP2 interpolated the bands from 550 irreducible k-points. The sums over the Fermi surface are at 300 K, without spin–orbit coupling. The plasma frequency is Drude's, unscreened. All electrons are taken to have one mean free path λ, which isn't calculated. Correlations that make electrons heavier are left out. The figures below failed a check, so they are only a guide, and aren't given as values.", "The plasma frequency is 0.22 eV in the ab plane and 0.20 along c, with a root mean square of 0.21. The root-mean-square velocity is 2.61 × 10⁵ m/s. On their own k-mesh, these sums have 0.008 states per eV and atom at the Fermi level.", "The resistivity times λ is 2900 × 10⁻¹⁶ Ω m² in the ab plane and 3900 along c, with a harmonic mean of 3200. A product of over 999 isn't given as a value, since it is only rough, and the k-mesh's noise can make it far too low.", "With under 0.02 states per eV and atom at the Fermi level the sums are unsure, since the k-meshes may miss or misjudge such small pockets of carriers. The valence and conduction bands overlap by next to nothing, if at all, so the number of carriers depends strongly on the temperature.", "A plasma frequency under 0.2 eV may be mostly the k-mesh's noise.", "The remaining notes are on the crystal's structure and ground state.", "The ground state's bands, in r²SCAN+rVV10, touch or overlap only slightly, and that functional can close a real gap.", "Spin–orbit coupling takes the ground state's density of states at the Fermi level from 0.01 to 0.06 per eV per atom."]}, "run_times": {"this_property": ["r²SCAN+rVV10 single point with band energies (8 atoms, 5×5×5 k-mesh, bands at 40 k-points): 29 s on 4 vCPUs (Intel Xeon).", "r²SCAN+rVV10 single point with band energies, 6 runs (8 atoms, 5×5×5 k-mesh): from 18 s (bands at 320 k-points) to 62 s (bands at 550 k-points) on 16 vCPUs, summing to 3.4 min.", "BoltzTraP2, band interpolation and Boltzmann transport, 4 runs (8 atoms, 3 bands): from 2 s (40 irreducible k-points) to 4 s (550 irreducible k-points) on 4 vCPUs (AMD EPYC), summing to 10 s.", "Together these used 58 vCPU-minutes."]}}